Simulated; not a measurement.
{"series": "Adsorption of SiCl4 on bare TiO₂ and SrTiO₃", "what_changes": "the form and face", "about": "These values are gathered from the members' own records, and the series may have further members that aren't given here. A pair of members is compared in the methods that have both. The methods disagree on it if two put it in opposite orders, each by more than any stated margin, and it's otherwise too close to tell if one is within that margin. Signs are counted likewise. A percentage is null where the mean size is within the margin. Agreement between methods doesn't show that they're right.", "quantities": [{"quantity": "adsorption energy, in eV", "methods_and_checks": ["Plane-wave PAW DFT, with one adsorbate in a periodic slab's cell. A learned potential proposed the poses, r²SCAN+rVV10 relaxed the best, and the other functionals took its lowest structure, which they relaxed again on metals and left as it was elsewhere, so another form may be lower in them. Each value is for the lowest structure found in which the adsorbate stays whole, counted from the clean slab and the free adsorbate, and is negative for binding. A member that reacted in every start, or in effect in its lowest structure, is missing. Reactions weren't searched for and no barrier was calculated, so a member with no remark on a lower product may be only metastable too. Members can also differ in their cell, as each one's coverage shows, and unlike surfaces in their slab's thickness and in how fully they're ended."], "members": [{"member": "bare rutile TiO₂(110)", "note": "0.9 per nm²; Cl bonded to the surface's Ti at 2.95 Å; the search also met a lower product of a reaction, at -2.05 eV in r²SCAN+rVV10; its class is unchecked against measurements", "r²SCAN+rVV10": -0.73, "rev-vdW-DF2": -0.58, "RPBE-D3": -0.57, "HSE06-D3": -0.93, "ωB97M-V": -0.79}, {"member": "bare anatase TiO₂(101)", "note": "0.9 per nm²; Cl partly bonded to the surface's Ti at 3.03 Å; the search also met a lower product of a reaction, at -1.64 eV in r²SCAN+rVV10; its class is unchecked against measurements", "r²SCAN+rVV10": -0.66, "rev-vdW-DF2": -0.51, "RPBE-D3": -0.52, "HSE06-D3": -0.81, "ωB97M-V": -0.71}, {"member": "bare anatase TiO₂(001)", "note": "0.8 per nm²; Cl bonded to the surface's Ti at 2.42 Å; counted from a metastable form of the clean slab; the search also met a lower product of a reaction, at -2.78 eV in r²SCAN+rVV10; its class is unchecked against measurements", "r²SCAN+rVV10": -1.97, "rev-vdW-DF2": -1.62, "RPBE-D3": -1.34, "HSE06-D3": -2.25, "ωB97M-V": -1.92}, {"member": "bare tetragonal SrTiO₃(001), TiO₂-ended", "note": "0.8 per nm²; Cl bonded to the surface's Ti at 2.42 Å; the search also met a lower product of a reaction, at -3.35 eV in r²SCAN+rVV10; its class is unchecked against measurements", "r²SCAN+rVV10": -2.14, "rev-vdW-DF2": -1.85, "RPBE-D3": -1.75, "HSE06-D3": -2.57, "ωB97M-V": -2.27}, {"member": "bare tetragonal SrTiO₃(001), SrO-ended", "note": "0.8 per nm²; Si bonded to the surface's O at 1.60 Å, with 1 Ti–O bond of the slab opened; its class is unchecked against measurements", "r²SCAN+rVV10": -3.31, "rev-vdW-DF2": -3.06, "RPBE-D3": -3.1, "HSE06-D3": -3.73, "ωB97M-V": -3.44}], "agreement": {"margin": 0.05, "all methods": {"on_each_member's_sign": {"agree": 5, "disagree": 0}, "on_each_pair's_order": {"agree": 9, "disagree": 0, "too_close_to_tell": 1}}, "rev-vdW-DF2 against r²SCAN+rVV10": {"on_each_member's_sign": {"agree": 5, "disagree": 0}, "on_each_pair's_order": {"agree": 10, "disagree": 0}, "mean_difference": 0.238, "mean_absolute_difference_as_percent_of_the_mean_size": 13.5, "mean_absolute_difference_in_changes_between_members_as_percent_of_their_mean_size": 8.0}, "RPBE-D3 against r²SCAN+rVV10": {"on_each_member's_sign": {"agree": 5, "disagree": 0}, "on_each_pair's_order": {"agree": 9, "disagree": 0, "too_close_to_tell": 1}, "mean_difference": 0.306, "mean_absolute_difference_as_percent_of_the_mean_size": 17.4, "mean_absolute_difference_in_changes_between_members_as_percent_of_their_mean_size": 18.0}, "HSE06-D3 against r²SCAN+rVV10": {"on_each_member's_sign": {"agree": 5, "disagree": 0}, "on_each_pair's_order": {"agree": 10, "disagree": 0}, "mean_difference": -0.296, "mean_absolute_difference_as_percent_of_the_mean_size": 16.8, "mean_absolute_difference_in_changes_between_members_as_percent_of_their_mean_size": 11.6}, "ωB97M-V against r²SCAN+rVV10": {"on_each_member's_sign": {"agree": 5, "disagree": 0}, "on_each_pair's_order": {"agree": 10, "disagree": 0}, "mean_difference": -0.064, "mean_absolute_difference_as_percent_of_the_mean_size": 4.8, "mean_absolute_difference_in_changes_between_members_as_percent_of_their_mean_size": 6.6}}}]}